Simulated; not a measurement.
{"material": "amorphous La₅₂Si₄₈ oxide", "family": "silicate, aluminate and oxynitride glasses", "design": {"Al": 0, "Mg": 0, "Sr": 0, "La": 52, "Y": 0, "Sc": 0, "Ta": 0, "Ti": 0, "nitrogen": 0}, "nominal_atomic_percent": {"La": 18.98, "Si": 17.52, "O": 63.5}, "method": "One small cell of this glass, which a learned potential quenched from the melt. r²SCAN in the DFT code relaxed the atoms without spin, in a cell whose volume the potential had set, and HSE06 was run on the result. A gap lies between a cell's highest filled and lowest empty levels at Γ, so tail and defect states count. The formation energy is from the elements' crystals and O₂ and N₂ molecules, with no correction. The quench is many orders of magnitude faster than any real melt's, and the glass has no hydrogen or pores, so a deposited film may be denser or lighter. This composition may crystallise or unmix when it is really melted.", "check_against_measurements": "None of these values has been checked against measurements.", "atoms_in_the_cell": {"La": 16, "O": 52, "Si": 14}, "shows_crystalline_order": false, "formation_energy_ev_per_atom": -3.407, "r2scan_gap_ev": 4.666, "hse06_gap_ev": 5.88, "relaxation": {"converged": true, "steps": 6, "energy_change_ev": -0.107, "largest_force_left_ev_per_angstrom": 0.038}, "structure_from_the_learned_potential": {"cubic_cell_side_angstrom": 10.693, "positions_angstrom": {"La": [[1.193, 2.838, 9.706], [3.559, 0.97, 4.611], [0.218, 9.705, 3.563], [8.392, 1.937, 8.368], [7.264, 10.359, 5.763], [2.568, 5.087, 2.401], [6.823, 10.381, 2.239], [2.184, 9.849, 0.217], [8.993, 7.264, 0.92], [3.056, 8.725, 7.145], [0.466, 3.412, 5.721], [5.111, 5.0, 9.573], [4.643, 4.809, 5.432], [5.982, 9.426, 9.368], [6.412, 3.886, 2.298], [10.093, 7.917, 7.834]], "O": [[3.785, 5.706, 7.522], [0.187, 0.546, 10.544], [7.896, 5.077, 0.71], [9.209, 6.131, 9.478], [5.662, 0.415, 4.032], [3.73, 9.081, 9.423], [7.259, 4.064, 9.062], [5.434, 8.765, 6.889], [6.811, 4.154, 4.744], [9.038, 4.053, 6.53], [0.011, 7.88, 5.269], [5.39, 0.496, 0.227], [4.556, 2.345, 8.915], [6.563, 6.432, 2.981], [6.65, 8.132, 0.891], [9.08, 3.041, 4.177], [2.925, 1.337, 10.544], [1.564, 6.951, 8.084], [3.052, 9.275, 4.614], [2.179, 8.432, 2.264], [4.315, 4.045, 3.328], [6.143, 6.888, 8.523], [8.764, 6.215, 4.441], [1.5, 4.288, 7.582], [10.224, 8.75, 10.118], [7.496, 8.575, 4.043], [2.115, 0.604, 2.477], [4.777, 8.422, 2.597], [10.494, 1.594, 2.604], [0.213, 1.775, 7.689], [1.493, 3.199, 1.383], [6.43, 6.642, 5.667], [10.375, 7.328, 2.737], [1.034, 9.802, 7.676], [7.626, 1.996, 6.117], [0.761, 0.578, 5.413], [9.609, 3.484, 9.886], [2.618, 5.021, 9.781], [7.805, 1.944, 2.152], [8.26, 10.657, 9.9], [9.225, 9.765, 1.515], [3.652, 0.412, 7.037], [9.342, 10.538, 7.022], [1.897, 2.8, 3.878], [4.916, 3.132, 0.591], [7.891, 8.249, 7.134], [8.75, 0.316, 3.932], [6.155, 0.698, 7.851], [4.809, 6.09, 1.103], [4.658, 2.601, 6.296], [3.416, 6.686, 3.989], [0.636, 5.362, 4.276]], "Si": [[9.005, 1.726, 3.2], [7.363, 7.012, 4.327], [4.759, 1.508, 7.5], [1.368, 2.053, 2.517], [9.636, 10.211, 10.664], [0.212, 0.309, 6.936], [4.477, 1.783, 10.502], [8.518, 4.704, 9.902], [3.316, 8.206, 3.413], [6.467, 7.518, 7.091], [10.359, 6.656, 4.235], [5.641, 7.248, 1.836], [2.314, 5.525, 8.245], [8.034, 3.401, 5.455]]}}, "structure_relaxed_by_dft": {"cubic_cell_side_angstrom": 10.693, "positions_angstrom": {"La": [[1.177, 2.822, 9.687], [3.551, 0.997, 4.597], [0.243, 9.718, 3.566], [8.396, 1.935, 8.396], [7.258, 10.361, 5.77], [2.573, 5.055, 2.412], [6.823, 10.381, 2.228], [2.147, 9.817, 0.163], [9.0, 7.264, 0.893], [3.052, 8.71, 7.106], [0.455, 3.424, 5.739], [5.109, 5.017, 9.593], [4.686, 4.836, 5.456], [5.969, 9.44, 9.378], [6.411, 3.905, 2.289], [10.099, 7.939, 7.808]], "O": [[3.798, 5.692, 7.562], [0.15, 0.573, 10.507], [7.887, 5.068, 0.679], [9.177, 6.152, 9.441], [5.665, 0.416, 4.004], [3.727, 9.071, 9.396], [7.247, 4.061, 9.035], [5.437, 8.756, 6.909], [6.811, 4.12, 4.729], [9.035, 4.075, 6.524], [0.043, 7.899, 5.254], [5.386, 0.518, 0.238], [4.536, 2.358, 8.92], [6.568, 6.427, 3.014], [6.647, 8.103, 0.901], [9.09, 3.014, 4.196], [2.909, 1.301, 10.52], [1.566, 6.947, 8.075], [3.04, 9.29, 4.582], [2.206, 8.404, 2.231], [4.312, 4.031, 3.371], [6.167, 6.855, 8.52], [8.781, 6.249, 4.483], [1.535, 4.276, 7.588], [10.231, 8.763, 10.098], [7.491, 8.593, 4.055], [2.089, 0.601, 2.471], [4.79, 8.428, 2.618], [10.479, 1.585, 2.593], [0.174, 1.768, 7.685], [1.486, 3.184, 1.361], [6.434, 6.652, 5.676], [10.38, 7.321, 2.735], [1.07, 9.82, 7.725], [7.62, 1.996, 6.143], [0.816, 0.567, 5.44], [9.615, 3.521, 9.837], [2.598, 5.025, 9.811], [7.798, 1.959, 2.139], [8.233, 10.619, 9.919], [9.259, 9.757, 1.512], [3.666, 0.423, 7.01], [9.385, 10.462, 6.994], [1.877, 2.805, 3.861], [4.865, 3.131, 0.613], [7.9, 8.255, 7.126], [8.729, 0.318, 3.93], [6.145, 0.701, 7.866], [4.814, 6.069, 1.159], [4.673, 2.629, 6.315], [3.414, 6.69, 4.013], [0.644, 5.38, 4.296]], "Si": [[8.992, 1.729, 3.195], [7.378, 7.032, 4.344], [4.76, 1.52, 7.501], [1.349, 2.054, 2.505], [9.624, 10.212, 10.66], [0.233, 0.297, 6.945], [4.452, 1.784, 10.506], [8.504, 4.719, 9.864], [3.313, 8.199, 3.409], [6.479, 7.52, 7.1], [10.375, 6.672, 4.234], [5.645, 7.245, 1.868], [2.316, 5.526, 8.27], [8.042, 3.388, 5.462]]}}, "run_times": ["a learned potential's quench at 7 K/ps in LAMMPS, 4 melts to a run, 4 runs (400 atoms): 2,274 to 2,333 s each on 4 vCPUs (Intel Xeon).", "a learned potential's quench of 6 small cells in LAMMPS (82 atoms): 184 s on 4 vCPUs (AMD EPYC).", "r²SCAN relaxation, 6 runs (77 to 82 atoms): 36 to 179 s each on 16 vCPUs (AMD EPYC, Intel Xeon).", "r²SCAN single point, 6 runs (77 to 82 atoms): 8 to 16 s each on 16 vCPUs (AMD EPYC, Intel Xeon).", "HSE06 single point, 6 runs (77 to 82 atoms): 20 to 63 s each on 16 vCPUs (AMD EPYC, Intel Xeon)."]}